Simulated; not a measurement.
{"title": "Native point defects in Rh", "crystal": {"formula": "Rh", "structure": "fcc", "space group": "Fm-3m (225)", "r²SCAN conventional cell's edges in Å, and its angles": [3.801, 3.801, 3.801, 90.0, 90.0, 90.0]}, "method": "Plane-wave PAW DFT in our DFT code, in a periodic cell of 108 sites, at the perfect crystal's lattice at 0 K, with no spin–orbit coupling or zero-point energy. The learned potential PET-MAD proposed the starting structures, and gives none of the values. Structures and vibrations are r²SCAN's, without spin, with 0.25 eV of Gaussian smearing and k-points about 0.19 Å⁻¹ apart. Energies are single points on an interpolated mesh that is three times as fine, extrapolated from 0.15 eV of smearing to none, each with a search for lower electronic and magnetic states at 0.39 Å⁻¹. PBEsol and RPBE take those structures, scaled to their own volumes of the crystal. The smooth cutoff's middle is 450 eV in r²SCAN and 360 eV in the others. Each energy is corrected to zero pressure, by r²SCAN's stress and bulk modulus.", "lab_check": "This method missed its lab check. The main method differed from the measured values of 12 energies of vacancies' formation and migration by 12% on average; 5 elements' activation energies of self-diffusion by 3% on average; 5 elements' diffusion coefficients at high temperatures by a factor of 6.9 on average (all too low); 7 tracers' activation energies in compounds by 27% on average (5 too high); and 4 tracers' diffusion coefficients in compounds by a factor of 110 on average (all too low). Those are in Al, Co, Cu, Mo, MoSi2, Ni2Si, Ni3Al, NiAl, TiAl and W, and we found no firm value for Ru, Rh or Ir. Only the compounds' tracers were outside our limits. Compounds were taken as exactly stoichiometric, though a slight excess of one element can move their energies by more than these misses.", "our_tests": "In r²SCAN, in five or six crystals of high symmetry, cells of over twice the size moved 24 single defects' formation energies by 2% on average (0.13 eV at most), and 10 vacancies' barriers by 2% (0.08 eV). One of those cells' 9 searches for an interstitial missed its lowest form, by 0.2 eV. Denser k-points moved such energies by under 1% on average, and prefactors by up to threefold. A second search, on another potential, repeated 20 of 20 defects' barriers, and VASP's single points differed on 13 by under 1% on average (0.04 eV at most). A search can still miss a lower form or route. ", "about": "Defects are dilute and in equilibrium, which a real film may be far from at 400 °C or less. All methods take their entropies from r²SCAN's classical harmonic vibrations, with any under 1.0 THz raised to that, and with an even thermal expansion to first order. Electrons' and spins' entropies are left out. Lengths are in Å, volumes in Å³, charges in e and moments in μB. Bader charges are rough, and are left out where the program found their basins unstable.", "search": "Each unlike site's vacancy was shaken, and an extra atom was tried in the holes and as dumbbells. DFT relaxed the lowest few of each.", "supercell": [[0.0, 11.4019, 0.0], [0.0, 0.0, 11.4019], [11.4019, 0.0, 0.0]], "perfect crystal, in r²SCAN": {"Rh": {"mean Bader volume": 13.7}}, "sets of far-apart defects that keep the composition, eV": {"Rh's vacancy and interstitial": {"r²SCAN": 7.85, "PBEsol": 8.63, "RPBE": 7.24}}, "defects": [{"defect": "Rh vacancy", "pure": {"formation energy, eV": {"r²SCAN": 1.8, "PBEsol": 2.05, "RPBE": 1.68}, "log10 of its share of the sites at 400 °C": {"r²SCAN": -12.5, "PBEsol": -14.4, "RPBE": -11.6}}, "r²SCAN relaxation volume": -4.9, "r²SCAN formation entropy, in k": 2.2, "in r²SCAN": {"parts": [{"part": "Rh vacancy", "neighbours": {"Rh": "12 at 2.65"}, "neighbours in the perfect cell": {"Rh": "12 at 2.69"}}]}, "structure": {"elements, in order": "Rh107", "positions": [[9.4725, 1.8713, 0.0], [9.473, 0.0, 1.8718], [3.819, 0.0, 0.0], [5.7298, 1.8714, 0.0], [7.6013, 3.7823, 0.0], [9.5004, 5.7008, 0.0], [5.7297, -0.0001, 1.8717], [7.6012, 1.8715, 1.8717], [9.4999, 3.7964, 1.8987], [7.6012, 0.0001, 3.7825], [9.5, 1.8987, 3.7965], [9.5005, 0.0001, 5.701], [-0.0183, 0.0, 0.0], [1.9003, 1.8991, 0.0], [3.8073, 3.7938, 0.0001], [5.7021, 5.7009, 0.0], [7.6013, 7.6194, -0.0001], [9.4728, 9.5304, 0.0], [1.9003, 0.0, 1.8992], [3.8049, 1.8986, 1.8988], [5.7026, 3.7964, 1.8987], [7.6013, 5.7008, 1.8992], [9.4999, 7.6054, 1.8987], [3.8072, -0.0002, 3.7941], [5.7024, 1.8987, 3.7965], [7.6012, 3.7939, 3.7941], [9.5024, 5.7008, 3.8016], [5.702, 0.0, 5.701], [7.6012, 1.8992, 5.701], [9.5024, 3.8016, 5.701], [7.6012, 0.0001, 7.6194], [9.5, 1.8987, 7.6054], [9.4728, 0.0001, 9.5302], [-0.0067, 3.7939, 0.0], [1.9003, 5.7008, 0.0], [3.8074, 7.6078, 0.0001], [5.7298, 9.5304, 0.0], [-0.0042, 1.8987, 1.8987], [1.9003, 3.8014, 1.9011], [3.7997, 5.7009, 1.9011], [5.7027, 7.6055, 1.8987], [7.6013, 9.5302, 1.8717], [-0.0066, -0.0001, 3.7941], [1.9004, 1.9011, 3.8016], [3.8031, 3.7982, 3.7982], [5.7002, 5.7009, 3.8016], [7.6013, 7.6078, 3.794], [9.4999, 9.5032, 3.7965], [1.9003, -0.0001, 5.701], [3.7997, 1.9012, 5.7009], [5.7001, 3.8016, 5.701], [7.6013, 5.7009, 5.701], [9.5024, 7.6002, 5.701], [3.8073, -0.0001, 7.6079], [5.7024, 1.8987, 7.6054], [7.6012, 3.7939, 7.6079], [9.5024, 5.7008, 7.6003], [5.7296, 0.0, 9.5302], [7.6012, 1.8715, 9.5302], [9.4999, 3.7963, 9.5032], [-0.0067, 7.6078, 0.0], [1.9003, 9.5026, 0.0001], [0.001, 5.7008, 1.9011], [1.9003, 7.6002, 1.9011], [3.8048, 9.5031, 1.8987], [-0.0024, 3.7982, 3.7982], [1.9004, 5.7009, 3.8016], [3.8031, 7.6037, 3.7981], [5.7027, 9.5032, 3.7965], [0.001, 1.9012, 5.7009], [1.9004, 3.8016, 5.7009], [3.7996, 5.701, 5.7009], [5.7001, 7.6003, 5.7009], [7.6013, 9.5026, 5.701], [-0.0065, 0.0, 7.6079], [1.9004, 1.9011, 7.6003], [3.803, 3.7982, 7.6037], [5.7001, 5.7009, 7.6003], [7.6013, 7.6077, 7.6079], [9.4999, 9.5032, 7.6054], [1.9004, 0.0, 9.5027], [3.8049, 1.8986, 9.5032], [5.7025, 3.7964, 9.5033], [7.6013, 5.7008, 9.5027], [9.4999, 7.6054, 9.5032], [-0.0042, 9.5032, 1.8987], [-0.0025, 7.6037, 3.7981], [1.9003, 9.5006, 3.8016], [0.0011, 5.701, 5.701], [1.9003, 7.6003, 5.701], [3.7997, 9.5006, 5.701], [-0.0023, 3.7981, 7.6037], [1.9003, 5.701, 7.6003], [3.8032, 7.6037, 7.6038], [5.7027, 9.5031, 7.6054], [-0.0041, 1.8986, 9.5032], [1.9003, 3.8015, 9.5008], [3.7997, 5.7009, 9.5008], [5.7026, 7.6054, 9.5032], [7.6013, 9.5303, 9.5302], [0.0009, 9.5007, 5.701], [-0.0025, 7.6037, 7.6038], [1.9003, 9.5006, 7.6004], [0.001, 5.7008, 9.5008], [1.9003, 7.6002, 9.5008], [3.8049, 9.5031, 9.5033], [-0.0042, 9.5032, 9.5032]]}}, {"defect": "Rh interstitial", "pure": {"formation energy, eV": {"r²SCAN": 6.05, "PBEsol": 6.58, "RPBE": 5.55}, "log10 of its share of the sites at 400 °C": {"r²SCAN": -39.7, "PBEsol": -43.6, "RPBE": -36.0}}, "r²SCAN relaxation volume": 27.7, "r²SCAN formation entropy, in k": 12.9, "in r²SCAN": {"parts": [{"part": "Rh interstitial", "neighbours": {"Rh": "6 at 2.32"}, "Bader charge": -0.0, "Bader volume": 12.7}]}, "structure": {"elements, in order": "Rh109", "positions": [[7.6013, -0.0177, -0.0177], [9.4536, 1.9002, -0.0653], [9.4537, -0.0655, 1.9003], [3.7884, 0.0121, 0.0123], [5.7491, 1.9002, -0.0655], [7.6012, 3.8183, -0.0178], [9.4887, 5.7138, -0.0122], [5.749, -0.0658, 1.9004], [7.6012, 1.9002, 1.9003], [9.4534, 3.8657, 1.9004], [7.6013, -0.0178, 3.8183], [9.4534, 1.9002, 3.8658], [9.4888, -0.0122, 5.7138], [0.0122, 0.0121, 0.0123], [1.9002, 1.9003, -0.4182], [3.7887, 3.7885, 0.0121], [5.7137, 5.7137, -0.0121], [7.6012, 7.6013, -0.0002], [9.4887, 9.4887, -0.0122], [1.9003, -0.4185, 1.9001], [4.2202, 1.9004, 1.9002], [5.7494, 3.866, 1.9004], [7.6013, 5.7139, 1.9003], [9.4886, 7.6014, 1.9003], [3.7882, 0.0124, 3.7883], [5.7492, 1.9002, 3.8662], [7.6013, 3.8183, 3.8184], [9.4888, 5.7137, 3.8129], [5.7137, -0.0122, 5.7137], [7.6013, 1.9003, 5.7139], [9.4887, 3.8128, 5.7139], [7.6012, -0.0002, 7.6013], [9.4886, 1.9003, 7.6014], [9.4888, -0.0123, 9.4889], [0.012, 3.7885, 0.0121], [1.9003, 5.7492, -0.0656], [3.8182, 7.6013, -0.0177], [5.7137, 9.4887, -0.0122], [-0.4186, 1.9004, 1.9002], [1.9002, 4.2202, 1.9002], [3.866, 5.7493, 1.9003], [5.7138, 7.6014, 1.9003], [7.6013, 9.4887, 1.9003], [0.0124, 0.0123, 3.7883], [1.9002, 1.9005, 4.2205], [3.7885, 3.7884, 3.7886], [5.7137, 5.7137, 3.8128], [7.6012, 7.6013, 3.8009], [9.4887, 9.4887, 3.8129], [1.9003, -0.0658, 5.7491], [3.8662, 1.9002, 5.7493], [5.7137, 3.8128, 5.7138], [7.6012, 5.7065, 5.7065], [9.4959, 7.6012, 5.7066], [3.8183, -0.0178, 7.6014], [5.7139, 1.9003, 7.6014], [7.6012, 3.8009, 7.6013], [9.496, 5.7066, 7.6013], [5.7136, -0.0122, 9.4889], [7.6013, 1.9003, 9.4887], [9.4886, 3.8128, 9.4887], [-0.0177, 7.6012, -0.0177], [1.9003, 9.4535, -0.0653], [-0.0656, 5.7492, 1.9004], [1.9003, 7.6012, 1.9003], [3.8658, 9.4535, 1.9004], [0.0122, 3.7883, 3.7885], [1.9003, 5.7493, 3.866], [3.8183, 7.6013, 3.8184], [5.7137, 9.4887, 3.8129], [-0.0657, 1.9001, 5.7492], [1.9003, 3.866, 5.7494], [3.8128, 5.7137, 5.7138], [5.7066, 7.6012, 5.7066], [7.6012, 9.4959, 5.7068], [-0.0177, -0.0177, 7.6014], [1.9003, 1.9002, 7.6012], [3.8183, 3.8183, 7.6014], [5.7064, 5.7065, 7.6013], [7.6012, 7.601, 7.6013], [9.4958, 9.4959, 7.6013], [1.9003, -0.0653, 9.4538], [3.8657, 1.9002, 9.4535], [5.7138, 3.8127, 9.4888], [7.6012, 5.7066, 9.496], [9.4959, 7.6012, 9.4959], [-0.0654, 9.4536, 1.9004], [-0.0178, 7.6012, 3.8183], [1.9003, 9.4535, 3.8659], [-0.0122, 5.7137, 5.7137], [1.9003, 7.6014, 5.7138], [3.8128, 9.4887, 5.7138], [-0.0178, 3.8183, 7.6014], [1.9003, 5.7139, 7.6014], [3.8008, 7.6013, 7.6013], [5.7067, 9.4959, 7.6013], [-0.0653, 1.9003, 9.4536], [1.9002, 3.8657, 9.4534], [3.8128, 5.7137, 9.4888], [5.7066, 7.6012, 9.496], [7.6012, 9.4959, 9.4958], [-0.0123, 9.4888, 5.7138], [-0.0002, 7.6013, 7.6012], [1.9003, 9.4887, 7.6014], [-0.0122, 5.7137, 9.4888], [1.9003, 7.6014, 9.4886], [3.8128, 9.4887, 9.4887], [-0.0122, 9.4886, 9.4888], [1.901, 1.9011, 1.9014]]}}], "run_times": ["r²SCAN relaxation of the crystal, and its stresses in each functional, in our DFT code (1 atoms): 19 s on 16 vCPUs (AMD EPYC).", "r²SCAN relaxation in our DFT code (108 atoms): 18 s on 16 vCPUs (AMD EPYC).", "r²SCAN single point, with a search for lower electronic states, in our DFT code, 3 runs (107 to 109 atoms): 25 to 42 s each on one H200.", "PBEsol single point, with a search for lower electronic states, in our DFT code, 3 runs (107 to 109 atoms): 15 to 19 s each on one H200.", "RPBE single point, with a search for lower electronic states, in our DFT code, 3 runs (107 to 109 atoms): 14 to 18 s each on one H200.", "r²SCAN vibrations in our DFT code, 4 runs (107 to 109 atoms): 14 to 81 s each on one H200.", "search for forms on a learned potential, 2 runs (107 to 109 atoms): 44 to 103 s each on 16 vCPUs (AMD EPYC).", "r²SCAN single points on proposed structures in our DFT code, 2 runs (107 to 109 atoms): 72 to 110 s each on 16 vCPUs (AMD EPYC).", "r²SCAN relaxation in our DFT code, 3 runs (107 to 109 atoms): 10 to 13 s each on one H200."]}